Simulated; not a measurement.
{"material": "P4/mmm CoPt(101) on Pn-3m SiC₂N₄(111)", "family": "metals on semiconductors and insulators", "design": {"substrate": "SiC2N4", "film": "CoPt", "fit": 1}, "method": "One abrupt interface between two stoichiometric slabs in vacuum, at 0 K, with the film strained to the substrate. Indices are on the axes of each space group's standard setting. Each crystal was relaxed beforehand in r²SCAN+rVV10 in VASP. The learned potential PET-MAD ranked its faces and endings, and with D3 chose the arrangement, and but for magnetic metals and some other magnets set the film's thinning and inner displacements and each slab's far face, which DFT holds as they are. r²SCAN+rVV10 in our DFT code (PAW, 480 eV, dipole correction) relaxed up to 6 Å on each side of the interface, and the same atoms of each slab alone, for up to three pairs of endings. The values are those of the pair with the highest work of separation less the cost of its two cuts, which is the potential's less what the bare slabs gain in DFT. That pair's bare substrate is then looked up in a table, made once beforehand, of the slabs that this library's calculations relaxed for the same cut of that face. The lowest in the same cell and on the same k-mesh is taken, unless one on another mesh, or in a smaller cell that tiles this one, is clearly lower. Any with more paired anions is passed over. The table's slab is run as it stands, in this cell and on this k-mesh, and here it's 0.33 J/m² lower than the search's own. So the work of separation, the substrate's bare levels and the dipole are that slab's. The bare film is the search's own, and may not be its lowest. The field that carries the joined cell's band edges to the interface is still fitted with the search's own slab. Band edges are those of the unstrained bulk crystals in HSE06, plus any spin–orbit shift, lined up by the atoms' potentials in each slab's middle, and followed to the interface along any field there.", "check_against_measurements": {"summary": "The barriers were compared with published measurements on 249 pairs, whatever face was measured and with a pair's two barriers related by its measured gap, and were 0.45 eV off for electrons and 0.53 for holes (root mean square), with the largest misses on wide gaps. Their differences between two substrates under one metal beat predicting none, though for electrons only narrowly without the gaps of over 5 eV, but those between two metals on one substrate didn't: they were 0.44 eV off against 0.38, though 70% of those measured at 0.2 eV or more had the right sign. The works were compared with those of 62 pairs, mostly from liquid drops on ceramics or glass and then raised by 28% (the median by which the solid metals' calculated surface energies exceed their liquids' measured surface tensions), and were 0.76 J/m² too high on average, most of all on nitrides, SiC and diamond, and their differences were worse than predicting none (1.04 against 0.54 J/m²). The dipole is unchecked. Where two metals' barriers were calculated to differ by 0.65 eV or more, the measured difference was typically a third of that, so a ranking of metals is the calculation's, and may not hold in real contacts. The 25 electron barriers that were calculated at 0.6 eV or less, with 1.5 eV or more for holes, were 0.5 eV too low on average. About a fifth of the library was added after this comparison: most of its magnets, ordered alloys and semimetals, every crystal of over 24 atoms, and those with Pr, Nd or a noble gas. Eleven electron barriers with those metals, seven of them Cr's, were then 0.77 eV off, or 0.43 without Cr on BN, which was 2.2 eV too low. Three more were stopped unfinished.", "properties": {"electron barrier": {"bar": "missed, with an error in a change of substrate of 0.63 eV, against a bar of 0.40 and 1.31 for predicting no change", "least_change_taken_as_resolved": "0.65 eV"}, "hole barrier": {"bar": "missed, with an error in a change of substrate of 0.80 eV, against a bar of 0.40 and 1.71 for predicting no change", "least_change_taken_as_resolved": "0.8 eV"}}, "failed": {"a barrier's change between two metals on one substrate": "an error of 0.44 eV, against a bar of 0.40 and 0.38 for predicting no change", "work of separation": "an error in a change of 1.04 J/m², against a bar of 0.45 and 0.54 for predicting no change"}}, "known_limit": "Against measurements of liquid metals on crystals with a gap, this method's works of separation did worse than predicting no change. They are those of ideal, clean faces, and can be many times the measured ones, above all on diamond, SiC and nitrides.", "warnings": ["Nothing tests how far the two crystals would react in time, or whether this interface could be grown. Other faces, endings or oxygen contents can give very different values."], "caution": "Some of these results are doubtful; see the notes after them.", "substrate": {"formula": "SiC2N4", "space_group": "Pn-3m", "lattice_lengths_A": [6.639, 6.639, 6.639], "face": "(111)", "cells_in_the_ending": 1, "outer_planes_before_relaxing": "SiN, N₃ at 0.8 Å, C₄ at 1.2 Å, N₃ at 1.6 Å", "on_the_relaxed_bare_face": "each element's outermost atom lies at a depth of 0.0 Å for N, 0.7 Å for C and 0.9 Å for Si", "hse06_gap_eV": 5.56, "r2scan_rvv10_gap_without_spin_orbit_coupling_eV": 4.79, "spin_orbit_coupling_included": false, "bare_ionisation_energy_eV": null, "bare_electron_affinity_eV": null}, "film": {"formula": "CoPt", "space_group": "P4/mmm", "lattice_lengths_A": [2.672, 2.672, 3.711], "face": "(101)", "cells_in_the_ending": 1, "outer_planes_before_relaxing": "CoPt, CoPt at 2.2 Å", "on_the_relaxed_bare_face": "each element's outermost atom lies at a depth of 0.0 Å for Pt and 0.1 Å for Co", "note": "The lattice lengths are the unstrained crystal's, and the bare levels the strained film's.", "bare_work_function_eV": 5.06}, "fit": "6 cells of CoPt(101) on 1 of SiC₂N₄(111), with [1-3-1] along [10-1], in 76.4 Å² and 142 atoms; the film is strained by +2.7% and +1.5% in the plane and −2.3% along its normal", "values": {"electron_barrier_eV": 2.91, "hole_barrier_eV": 2.66, "work_of_separation_J_per_m2": 1.06, "shortest_distance_across_A": 1.99, "interface_dipole_eV": null}, "standard_errors": {}, "definitions": {"electron_barrier_eV": "The substrate's conduction edge less the Fermi level.", "hole_barrier_eV": "The Fermi level less the substrate's valence edge.", "work_of_separation_J_per_m2": "The energy to part the interface into two relaxed slabs, with the film still strained.", "shortest_distance_across_A": "The shortest distance between an atom of the substrate and one of the film.", "interface_dipole_eV": "How far joining raises the film's levels against the substrate's, from where a common vacuum level puts them."}, "search": ["the learned potential PET-MAD, with D3's dispersion, relaxed 32 placings, and has a work of separation of 1.56 J/m² for this one, against its own bare slabs", "SiC₂N₄ ends, before relaxing and in one cell of its face, in SiN, N₃ at 0.8 Å, C₄ at 1.2 Å, N₃ at 1.6 Å", "CoPt ends, before relaxing and in one cell of its face, in CoPt, CoPt at 2.2 Å", "CoPt's (101) is (111) on the fcc-like axes that are often used for it", "the potential has no spin, and was given Ni in place of Co", "in the search, ferromagnetic CoPt kept its bulk's structure throughout"], "other_endings": [], "bonding": "shortest distance across 1.99 Å (Co–N, the film's atom first); contacts within 1.17 times their covalent radii and 0.7 Å of both atoms' shortest: Co–N 2.6 per nm² at 1.99–2.02 Å, Pt–N 1.3 per nm² at 2.23 Å, Pt–Si 1.3 per nm² at 2.29 Å", "structure": {"cell_A": [[9.39, 0.0, 0.0], [-4.695, 8.132, 0.0], [0.0, 0.0, 43.2]], "symbols": "N Si N N N C C C C N N N Si N N Si N N N C C C C N N N Si N N Si N N N C C C C N N N Si N N Si N N N C C C C N N N Si N N Si N N N C C C C N N N Si N Co Pt Co Pt Co Pt Co Pt Co Pt Co Pt Co Pt Co Pt Co Pt Co Pt Co Pt Co Pt Co Pt Co Pt Co Pt Co Pt Co Pt Co Pt Co Pt Co Pt Co Pt Co Pt Co Pt Co Pt Co Pt Co Pt Co Pt Co Pt Co Pt Co Pt Co Pt Co Pt Co Pt Co Pt Co Pt Co Pt", "substrate_atoms": 70, "positions_from_the_learned_potential_A": [[8.79, 0.7, 6.94], [-0.21, 5.19, 8.41], [1.42, 5.08, 8.39], [-1.15, 3.87, 8.17], [-0.93, 6.67, 8.41], [9.08, 0.36, 8.03], [2.34, 4.25, 8.43], [7.08, 3.46, 8.24], [-0.66, 7.87, 8.51], [3.28, 3.53, 8.45], [6.0, 3.0, 8.25], [4.19, 0.91, 8.56], [4.55, 2.52, 9.0], [-4.59, 8.11, 9.17], [4.72, 2.71, 10.62], [-4.69, 8.13, 10.8], [-3.33, 7.35, 11.45], [3.33, 7.35, 11.44], [-0.0, 1.57, 11.44], [4.69, 2.71, 11.82], [-2.35, 6.78, 11.82], [2.35, 6.78, 11.82], [-0.0, 2.71, 11.82], [-1.37, 6.21, 12.22], [1.37, 6.21, 12.22], [-0.0, 3.84, 12.22], [0.0, 5.42, 12.78], [4.69, 2.71, 13.02], [0.0, 5.42, 14.45], [4.69, 2.71, 14.69], [6.06, 1.92, 15.25], [3.33, 1.92, 15.25], [4.69, 4.29, 15.25], [0.0, 5.42, 15.65], [7.04, 1.36, 15.65], [2.35, 1.36, 15.65], [4.69, 5.42, 15.65], [8.02, 0.79, 16.05], [1.37, 0.79, 16.05], [4.69, 6.55, 16.05], [0.0, 0.0, 16.61], [0.0, 5.42, 16.85], [0.0, 0.0, 18.28], [-0.0, 5.42, 18.53], [1.37, 4.63, 19.08], [-1.37, 4.63, 19.08], [0.0, 7.0, 19.08], [0.0, 0.0, 19.48], [2.35, 4.07, 19.48], [-2.35, 4.07, 19.48], [4.69, -0.0, 19.48], [3.32, 3.52, 19.92], [6.07, 3.53, 19.92], [4.69, 1.14, 19.84], [4.7, 2.71, 20.37], [4.68, 8.12, 20.69], [4.67, 2.64, 22.06], [0.33, 0.09, 22.32], [-3.07, 7.2, 22.72], [3.63, 7.73, 23.25], [0.71, 1.69, 22.73], [4.77, 2.5, 23.23], [-2.09, 6.53, 22.93], [2.61, 7.14, 22.88], [0.76, 2.84, 23.06], [-1.16, 5.77, 23.15], [1.61, 6.53, 22.6], [0.92, 3.98, 23.52], [0.5, 5.68, 23.67], [4.84, 2.38, 24.48], [5.03, 0.0, 36.26], [-2.02, 6.78, 36.26], [-0.47, 6.74, 34.14], [4.22, 1.32, 34.14], [-1.27, 5.36, 32.03], [-1.27, 8.07, 32.03], [0.27, 8.03, 29.91], [-2.07, 6.68, 29.91], [-0.53, 6.65, 27.79], [4.17, 1.23, 27.79], [5.71, 1.19, 25.67], [-1.33, 7.97, 25.67], [2.68, 1.36, 36.26], [0.33, 0.0, 36.26], [-2.82, 8.1, 34.14], [1.88, 2.68, 34.14], [-3.62, 6.71, 32.03], [1.08, 1.29, 32.03], [2.62, 1.26, 29.91], [-4.42, 8.03, 29.91], [-2.87, 8.0, 27.79], [1.82, 2.58, 27.79], [3.37, 2.55, 25.67], [1.02, 1.19, 25.67], [0.33, 2.71, 36.26], [7.37, 1.36, 36.26], [-0.47, 1.32, 34.14], [-0.47, 4.03, 34.14], [3.42, 8.07, 32.03], [-1.27, 2.65, 32.03], [0.27, 2.61, 29.91], [7.32, 1.26, 29.91], [-0.53, 1.23, 27.79], [-0.53, 3.94, 27.79], [1.02, 3.9, 25.67], [-1.33, 2.55, 25.67], [2.68, 6.78, 36.26], [0.33, 5.42, 36.26], [1.88, 5.39, 34.14], [1.88, 8.1, 34.14], [1.08, 4.0, 32.03], [1.08, 6.71, 32.03], [2.62, 6.68, 29.91], [0.27, 5.32, 29.91], [1.82, 5.29, 27.79], [1.82, 8.0, 27.79], [3.37, 7.97, 25.67], [1.02, 6.61, 25.67], [-2.02, 4.07, 36.26], [5.03, 2.71, 36.26], [6.57, 2.68, 34.14], [-2.82, 5.39, 34.14], [5.77, 1.29, 32.03], [5.77, 4.0, 32.03], [-2.07, 3.97, 29.91], [4.97, 2.61, 29.91], [6.52, 2.58, 27.79], [-2.87, 5.29, 27.79], [-1.33, 5.26, 25.67], [5.71, 3.9, 25.67], [5.03, 5.42, 36.26], [2.68, 4.07, 36.26], [4.22, 4.03, 34.14], [4.22, 6.74, 34.14], [3.42, 2.65, 32.03], [3.42, 5.36, 32.03], [4.97, 5.32, 29.91], [2.62, 3.97, 29.91], [4.17, 3.94, 27.79], [4.17, 6.65, 27.79], [-3.68, 6.61, 25.67], [3.37, 5.26, 25.67]], "relaxed_positions_A": [[8.79, 0.7, 6.94], [-0.21, 5.19, 8.41], [1.42, 5.08, 8.39], [-1.15, 3.87, 8.17], [-0.93, 6.67, 8.41], [9.08, 0.36, 8.03], [2.34, 4.25, 8.43], [7.08, 3.46, 8.24], [-0.66, 7.87, 8.51], [3.28, 3.53, 8.45], [6.0, 3.0, 8.25], [4.19, 0.91, 8.56], [4.55, 2.52, 9.0], [-4.59, 8.11, 9.17], [4.72, 2.71, 10.62], [-4.69, 8.13, 10.8], [-3.33, 7.35, 11.45], [3.33, 7.35, 11.44], [-0.0, 1.57, 11.44], [4.69, 2.71, 11.82], [-2.35, 6.78, 11.82], [2.35, 6.78, 11.82], [0.0, 2.71, 11.82], [-1.37, 6.21, 12.22], [1.37, 6.21, 12.22], [0.0, 3.84, 12.22], [0.0, 5.42, 12.78], [4.69, 2.71, 13.02], [0.0, 5.42, 14.45], [4.69, 2.71, 14.69], [6.06, 1.92, 15.25], [3.33, 1.92, 15.25], [4.69, 4.29, 15.25], [0.0, 5.42, 15.65], [7.04, 1.36, 15.65], [2.35, 1.36, 15.65], [4.69, 5.42, 15.65], [8.02, 0.79, 16.05], [1.37, 0.79, 16.05], [4.69, 6.55, 16.05], [0.0, 0.0, 16.61], [0.0, 5.42, 16.85], [0.0, 0.0, 18.28], [0.0, 5.42, 18.53], [1.37, 4.63, 19.08], [-1.37, 4.63, 19.08], [0.0, 7.0, 19.08], [0.0, 0.0, 19.48], [2.35, 4.07, 19.48], [-2.35, 4.07, 19.48], [4.69, 0.0, 19.48], [3.33, 3.5, 19.88], [6.06, 3.5, 19.89], [4.69, 1.14, 19.87], [4.69, 2.71, 20.42], [4.68, 8.12, 20.69], [4.68, 2.7, 22.1], [0.36, 0.12, 22.32], [-3.08, 7.18, 22.71], [3.63, 7.83, 23.17], [0.81, 1.71, 22.66], [4.76, 2.52, 23.28], [-2.03, 6.58, 22.78], [2.65, 7.18, 22.83], [0.8, 2.87, 22.98], [-1.03, 5.9, 22.84], [1.64, 6.56, 22.56], [0.88, 4.02, 23.38], [0.52, 5.71, 23.6], [4.81, 2.35, 24.49], [5.01, -0.01, 36.39], [-2.03, 6.76, 36.39], [-0.48, 6.73, 34.27], [4.21, 1.31, 34.27], [-1.29, 5.34, 32.15], [-1.29, 8.05, 32.15], [0.27, 8.02, 30.0], [-2.09, 6.67, 30.02], [-0.52, 6.69, 27.9], [4.17, 1.23, 27.87], [5.79, 1.14, 25.75], [-1.41, 7.88, 25.8], [2.66, 1.34, 36.39], [0.32, -0.01, 36.39], [-2.83, 8.09, 34.27], [1.86, 2.66, 34.27], [-3.63, 6.7, 32.15], [1.06, 1.28, 32.15], [2.61, 1.27, 30.01], [-4.44, 8.03, 30.02], [-2.87, 8.05, 27.9], [1.82, 2.6, 27.88], [3.28, 2.59, 25.78], [0.97, 1.11, 25.78], [0.32, 2.7, 36.39], [7.36, 1.34, 36.39], [-0.48, 1.31, 34.27], [-0.48, 4.02, 34.27], [3.41, 8.05, 32.15], [-1.29, 2.63, 32.15], [0.23, 2.63, 30.0], [7.3, 1.25, 30.02], [-0.52, 1.26, 27.89], [-0.5, 3.97, 27.86], [1.06, 3.86, 25.72], [-1.35, 2.48, 25.78], [2.66, 6.76, 36.39], [0.32, 5.41, 36.39], [1.86, 5.37, 34.27], [1.86, 8.09, 34.27], [1.06, 3.99, 32.15], [1.06, 6.7, 32.15], [2.62, 6.7, 30.03], [0.27, 5.33, 30.01], [1.82, 5.32, 27.89], [1.81, 8.0, 27.84], [3.39, 7.96, 25.72], [0.94, 6.54, 25.69], [-2.03, 4.05, 36.39], [5.01, 2.7, 36.39], [6.56, 2.66, 34.27], [-2.83, 5.37, 34.27], [5.76, 1.28, 32.15], [5.76, 3.99, 32.15], [-2.07, 3.96, 30.0], [4.96, 2.6, 30.01], [6.54, 2.59, 27.88], [-2.9, 5.3, 27.88], [-1.38, 5.28, 25.8], [5.74, 3.96, 25.73], [5.01, 5.41, 36.39], [2.66, 4.05, 36.39], [4.21, 4.02, 34.27], [4.21, 6.73, 34.27], [3.41, 2.63, 32.15], [3.41, 5.34, 32.15], [4.98, 5.32, 30.01], [2.62, 3.96, 30.02], [4.2, 3.96, 27.88], [4.16, 6.67, 27.89], [-3.68, 6.63, 25.8], [3.33, 5.22, 25.79]], "largest_force_eV_per_A": 0.049}, "notes_on_the_results": {"warnings": ["Alone, the slab of SiC₂N₄ has states deep in its gap, as a face that isn't fully reconstructed does. Its bare levels, the dipole and the work may therefore be far from a real surface's, and so may the line-up where the crystals hardly bond.", "The joined cell has rearranged, moving an atom of N in SiC₂N₄ by 1.2 Å, and another search could end elsewhere.", "Alone, the slab of SiC₂N₄ has rearranged, moving an atom of N by 2.8 Å. Its bare levels are that slab's, and the work is measured against it.", "The method joins the film to the table's slab again only where under 0.5 J/m² of work is left, so this joined cell is the search's own, and may not be the lowest. A lower one would have a higher work, and could have another line-up and dipole.", "The comparison with measurements had each search's own bare slabs and joined cell, so it doesn't test a work that is found this way."], "why_null": "Values of bare_ionisation_energy_eV, bare_electron_affinity_eV and interface_dipole_eV that aren't known to be sound are left out."}, "run_times": ["structure search with the learned potential PET-MAD and D3 (142 atoms): 410 s on 16 vCPUs (Intel Xeon).", "r²SCAN+rVV10 potentials and edges of a bulk crystal in our DFT code (14 atoms): 5 s on 16 vCPUs (AMD EPYC).", "HSE06 band edges of a bulk crystal in our DFT code (14 atoms): 7 s on 16 vCPUs (AMD EPYC).", "r²SCAN+rVV10 relaxation of a slab in our DFT code, 4 runs (70 to 142 atoms): 32 to 3,660 s each on 16 vCPUs (AMD EPYC, Intel Xeon).", "r²SCAN+rVV10 single point of a slab in our DFT code (142 atoms): 1,848 s on 60 vCPUs (Intel Xeon).", "r²SCAN+rVV10 single point of a slab in our DFT code, 2 runs (70 to 72 atoms): 38 to 531 s each on 16 vCPUs (AMD EPYC).", "r²SCAN+rVV10 relaxation of a slab in our DFT code (72 atoms): 606 s on 16 vCPUs (AMD EPYC).", "r²SCAN+rVV10 single point of the table's slab in our DFT code (70 atoms): 53 s on 16 vCPUs (Intel Xeon).", "HSE06 band edges of SiC₂N₄, at listed points and over the zone, in our DFT code (14 atoms): 13 s on 16 vCPUs (AMD EPYC)."]}